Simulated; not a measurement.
{"title": "Cu dissolved in NbB₂", "series": ["Cu in conducting borides, oxides and phosphides, between the sites", "Cu in conducting borides, oxides and phosphides, on a metal's site", "Cu in conducting borides, oxides and phosphides, on a non-metal's site", "Guests in NbB₂, between the sites", "Guests in NbB₂, on the B site", "Guests in NbB₂, on the Nb site"], "method": "Plane-wave PAW DFT in our DFT code, in a neutral periodic cell of the ideal crystal, of fixed size, at 0 K, with no zero-point energy or spin–orbit coupling. The learned potential PET-OMat-S 1.0 proposed starting structures, and gives none of the values. r²SCAN relaxed them with quicker settings: a 2×2×2 k-mesh, a smearing of 0.2 eV, coarser grids, larger cores for a host's late metals, and plane waves that fade out around 390 eV. r²SCAN's energies are single points at those structures, on a 6×6×5 mesh (interpolated from a coarser one) with that cutoff at 450 eV and a search for lower electronic and magnetic states, and are extrapolated from a smearing of 0.1 eV to none. PBEsol, RPBE and optB86b-vdW gave single points on the coarse mesh, with spin only where r²SCAN has moments and with those structures stretched to each one's own lattice, and take r²SCAN's correction for the mesh.", "definitions": "A solution energy is that of putting one guest atom in the crystal, and is positive where that costs energy. The guest comes from face-centred cubic Cu. A removed host atom joins its own pure element (body-centred cubic Nb; α-rhombohedral B), so energies for different sites aren't for one equilibrium. A relaxation volume is by how much the defect would swell the crystal at a fixed shape (which the bulk modulus also assumes), from the cell's pressure. The strain energy is roughly what that swelling would take off the solution energy, and hasn't been taken off.", "known_errors": "These solution energies haven't been checked against measurements. In tests, a final mesh 1.6 times as dense moved 9 solution energies by 0.03 eV on average (0.9% of their size, and 0.06 eV at most). Cells of twice the size moved 15 solution energies by 0.05 eV on average (1.4% of their size, and 0.19 eV at most). VASP in our DFT code's place moved 9 solution energies by 0.01 eV on average (0.3% of their size, and 0.03 eV at most).", "host": {"name": "NbB₂", "structure": "AlB₂ type", "space_group": "P6/mmm (191)", "r²SCAN lattice constants, Å": [3.102, 3.102, 3.324], "r²SCAN bulk modulus, GPa": 297, "supercell": "192 sites, at least 12.41 Å from their images", "formation energy, eV per atom": {"r²SCAN": -0.75, "PBEsol": -0.79, "RPBE": -0.71, "optB86b-vdW": -0.74}, "r²SCAN mean Bader charges, e": {"Nb": 1.42, "B": -0.71}}, "sites": {"on the Nb site": {"solution energy, eV": {"against pure Nb": {"r²SCAN": 2.68, "PBEsol": 2.89, "RPBE": 2.65, "optB86b-vdW": 2.72}}, "agreement": "r²SCAN, PBEsol, RPBE and optB86b-vdW put it from 2.65 to 2.89 eV, a spread of 9% of r²SCAN's value.", "in r²SCAN": {"guest's nearest atoms' distances, Å": {"B": [2.18, 2.18, 2.18, 2.18, 2.46, 2.46, 2.46, 2.46, 2.74, 2.74, 2.74, 2.74], "Nb": [2.68]}, "guest's Bader charge, e": 0.47, "guest's Bader volume, Å³": 9.6, "guest's moment, μB": 0.0, "relaxation volume, Å³": -1.0, "those distances in the perfect crystal, Å": {"B": [2.44, 2.44, 2.44, 2.44, 2.44, 2.44, 2.44, 2.44, 2.44, 2.44, 2.44, 2.44], "Nb": [3.1, 3.1, 3.1, 3.1, 3.1, 3.1]}, "guest's distance from the site, Å": 0.47, "largest move of a host atom, Å": 0.05, "strain energy of the fixed cell, eV": 0.0, "atoms around the guest (x y z from it, Å)": "B -1.07 0.89 1.68; B -1.07 0.89 -1.68; B -1.07 -0.90 1.68; B -1.07 -0.90 -1.68; B 0.48 1.77 -1.65; B 0.48 1.77 1.65; B 0.48 -1.77 1.65; B 0.48 -1.77 -1.65; Nb -2.68 0.00 0.00; B 2.01 0.88 1.64; B 2.01 0.88 -1.64; B 2.01 -0.88 1.64; B 2.01 -0.88 -1.64; Nb -1.08 2.68 0.00; Nb -1.08 -2.69 0.00; Nb 2.02 2.67 0.00; Nb 2.02 -2.67 0.00; Nb 0.48 0.00 -3.36; Nb 0.48 0.00 3.36"}}, "on the B site": {"solution energy, eV": {"against pure B": {"r²SCAN": 1.27, "PBEsol": 1.4, "RPBE": 1.47, "optB86b-vdW": 1.42}}, "agreement": "r²SCAN, PBEsol, RPBE and optB86b-vdW put it from 1.27 to 1.47 eV, a spread of 16% of r²SCAN's value.", "in r²SCAN": {"guest's nearest atoms' distances, Å": {"B": [1.93, 1.93, 1.94]}, "guest's Bader charge, e": -0.7, "guest's Bader volume, Å³": 11.0, "guest's moment, μB": 0.0, "relaxation volume, Å³": 7.6, "those distances in the perfect crystal, Å": {"B": [1.79, 1.79, 1.79]}, "guest's distance from the site, Å": 0.0, "largest move of a host atom, Å": 0.14, "strain energy of the fixed cell, eV": 0.03, "atoms around the guest (x y z from it, Å)": "B 1.68 0.97 0.00; B -1.68 0.97 0.00; B 0.00 -1.94 0.00; Nb 0.00 1.85 1.73; Nb 0.00 1.85 -1.73; Nb -1.61 -0.93 1.73; Nb -1.61 -0.93 -1.73; Nb 1.61 -0.93 1.73; Nb 1.61 -0.93 -1.73; B -1.57 2.70 0.00; B 1.57 2.70 0.00; B -1.56 -2.71 0.00; B 1.56 -2.71 0.00; B -3.13 0.00 0.00; B 3.13 0.00 0.00; B 0.00 0.00 3.31; B 0.00 0.00 -3.31"}}, "added, as an interstitial": {"solution energy, eV": {"r²SCAN": 6.04, "PBEsol": 6.21, "RPBE": 6.04, "optB86b-vdW": 6.05}, "agreement": "r²SCAN, PBEsol, RPBE and optB86b-vdW put it from 6.04 to 6.21 eV, a spread of 3% of r²SCAN's value.", "in r²SCAN": {"form": "The guest is on a site of B, 0.06 Å from its centre. Empty or shared site: B (1.7 Å from the guest). An atom of B (2.0 Å from the guest) lies off the sites, 1.54 Å from an atom of B. An atom of B (2.0 Å from the guest) lies off the sites, 1.54 Å from an atom of B.", "guest's nearest atoms' distances, Å": {"B": [1.95, 1.95, 2.01, 2.01]}, "guest's moment, μB": 0.0, "relaxation volume, Å³": 17.7, "atoms around the guest (x y z from it, Å)": "B 1.67 1.02 0.00; B -1.67 1.02 0.00; B 0.00 -1.85 0.77; B 0.00 -1.85 -0.77; Nb 0.00 1.90 1.73; Nb 0.00 1.90 -1.73; Nb 1.64 -0.83 -1.84; Nb -1.64 -0.83 -1.84; Nb 1.64 -0.83 1.84; Nb -1.64 -0.83 1.84; B 1.43 -2.59 0.00; B -1.43 -2.59 0.00; B 3.11 0.06 0.00; B -3.11 0.06 0.00; B 1.56 2.76 0.00; B -1.56 2.76 0.00; B 0.00 0.06 -3.35; B 0.00 0.06 3.35", "strain energy of the fixed cell, eV": 0.16}}}, "notes_on_the_results": {"doubts": ["In r²SCAN this ideal crystal would gain by forming vacancies at any chemical potentials, so a real one probably differs from it, and nothing is given for an equilibrium."]}, "run_times": ["r²SCAN relaxation of the perfect supercell, in our DFT code (192 atoms): 84 s on 16 vCPUs (AMD EPYC).", "r²SCAN single points at the full cutoff, on the fine mesh with a search for lower electronic states, and on the coarse mesh, in our DFT code, 7 runs (192 to 193 atoms): 915 to 1,718 s each on 16 vCPUs (AMD EPYC, Intel Xeon).", "single points in PBEsol, RPBE, optB86b-vdW, in our DFT code, 4 runs (192 to 193 atoms): 191 to 1,825 s each on 8 vCPUs (AMD EPYC, Intel Xeon).", "relaxations of a reference crystal or molecule in each functional, in our DFT code, 8 runs (1 to 36 atoms): 4 to 37 s each on 8 vCPUs (AMD EPYC).", "a search for single sites' forms with the learned potential PET-OMat-S 1.0, which only proposes structures, 2 runs (192 atoms): 132 to 161 s each on 4 vCPUs (Intel Xeon).", "r²SCAN relaxations of one site, in our DFT code, 2 runs (192 atoms): 122 to 182 s each on 8 vCPUs (AMD EPYC).", "r²SCAN single points at the full cutoff, on the fine mesh with a search for lower electronic states, and on the coarse mesh, in our DFT code (192 atoms): 552 s on 32 vCPUs (AMD EPYC).", "a search for forms and paths with the learned potential PET-OMat-S 1.0, which only proposes structures (193 atoms): 2,439 s on 8 vCPUs (AMD EPYC).", "a stretch of the search for the lowest path, which is many r²SCAN relaxations and elastic bands, in our DFT code, 5 runs (193 atoms): 1,584 to 3,568 s each on 16 vCPUs (AMD EPYC).", "single points in HSE06, in our DFT code (193 atoms): 54 s on one H200."]}